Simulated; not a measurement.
{"series": "The size of Y on a site of Si in crystals with a gap, at the charge -1", "what_changes": "the host", "about": "These values are gathered from the members' own records, and the series may have further members that aren't given here. A pair of members is compared in the methods that have both. The methods disagree on it if two put it in opposite orders, each by more than any stated margin, and it's otherwise too close to tell if one is within that margin. Signs are counted likewise. A percentage is null where the mean size is within the margin. Agreement between methods doesn't show that they're right.", "quantities": [{"quantity": "the relaxation volume with the Fermi level tied to the valence band's edge, in Å³", "methods_and_checks": ["Plane-wave PAW DFT, from supercells' stresses, with each method on its own lattice. Against measurements, and as a share of their mean size, HSE06 missed the volumes of 12 dopants in Si, Ge, GaAs and diamond by 20% on average, the pressure shifts of 16 levels in Si, Ge, GaAs and InP by 19%, and the traceless dipoles of 6 defects in Si and diamond by 26%, with every clear sign right. Most of those levels' shifts are largely the band's own. No other host was checked, and so no oxide or nitride."], "members": [{"member": "4H-SiC", "HSE06": 14.8, "DD-r²SCAN": 15.0, "r²SCAN": 15.0}, {"member": "SiGe ordered as zinc blende", "HSE06": 12.7, "DD-r²SCAN": 13.6, "r²SCAN": 13.3}, {"member": "silicon", "HSE06": 9.5, "DD-r²SCAN": 9.7, "r²SCAN": 9.4, "HSEsol": 8.1}, {"member": "α-quartz", "note": "This volume may depend on the supercell."}, {"member": "β-Si3N4", "HSE06": 17.4, "DD-r²SCAN": 17.3, "r²SCAN": 17.6}]}]}